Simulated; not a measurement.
{"formula": "Cu3TiTe3Se", "space_group": "R3m", "property": "plasma frequency and Fermi velocity", "method": {"name": "r²SCAN+rVV10", "program": "The DFT code and BoltzTraP2 26.3.1", "known_error": "In our tests on 28 metals, its plasma frequencies missed the measured ones by 13% in the median and were mostly too high, most of all in the magnets Fe and FeSn, at 1.7 and 2.6 times the measured."}, "notes": ["BoltzTraP2 interpolated the bands from 125 irreducible k-points. The sums over the Fermi surface are at 300 K, without spin–orbit coupling. The plasma frequency is Drude's, unscreened. All electrons are taken to have one mean free path λ, which isn't calculated. Correlations that make electrons heavier are left out."], "structure": {"cell": {"a": 8.229, "c": 9.925}, "sites": [["Cu", "9b", 0.1629, 0.8371, 0], ["Ti", "3a", 0, 0, 0.1747], ["Te", "9b", 0.1756, 0.8244, 0.2596], ["Se", "3a", 0, 0, 0.9308]], "relaxed_in": "r²SCAN+rVV10", "starting_structure": "a guess, made by putting other elements into another crystal's structure, and relaxing or resizing it with learned potentials"}, "values": {"plasma_frequency_eV": 2.15, "rms_fermi_velocity_1e5_m_per_s": 2.05, "resistivity_times_mean_free_path_1e-16_ohm_m2": 23.8, "lowest_plasma_frequency_eV": 1.94, "highest_plasma_frequency_eV": 2.52, "resistivity_times_mean_free_path_along_best_axis_1e-16_ohm_m2": 17.4, "resistivity_times_mean_free_path_along_worst_axis_1e-16_ohm_m2": 29.3}, "ground_state": {"method": "r²SCAN+rVV10", "program": "dft", "energy_above_hull_meV_per_atom": 27, "magnetic_order": "none"}, "notes_on_the_results": {"notes": ["The plasma frequency is 1.94 eV in the ab plane and 2.52 along c, with a root mean square of 2.15. On their own k-mesh, these sums have 1.02 states per eV and atom at the Fermi level.", "The resistivity times λ is 29.3 × 10⁻¹⁶ Ω m² in the ab plane and 17.4 along c, with a harmonic mean of 23.8."]}, "run_times": {"this_property": ["r²SCAN+rVV10 single point with band energies (8 atoms, 256 k-points, bands at 58 k-points): 27 s on 4 vCPUs (AMD EPYC).", "r²SCAN+rVV10 single point with band energies, 2 runs (8 atoms, 256 k-points): 13 s (bands at 125 k-points) and 22 s (bands at 320 k-points) on 16 vCPUs (AMD EPYC).", "BoltzTraP2, band interpolation and Boltzmann transport, 2 runs (8 atoms, 3 bands): 2 s (58 irreducible k-points) and 3 s (125 irreducible k-points) on 4 vCPUs (Intel Xeon).", "Together these used 11 vCPU-minutes."]}}